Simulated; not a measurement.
{"material": "Pnma Sr₂Sn(001) on F-43m GaP(100)", "family": "junctions of semiconductors and insulators", "design": {"substrate": "GaP", "film": "Sr2Sn", "fit": 1}, "method": "One abrupt interface between two stoichiometric slabs in vacuum, at 0 K, with the film strained to the substrate. Indices are on the axes of each space group's standard setting. Each crystal was relaxed beforehand in r²SCAN+rVV10 in VASP. The learned potential PET-MAD ranked its faces and endings, and with D3 chose the arrangement, and but for magnetic metals and some other magnets set the film's thinning and inner displacements and each slab's far face, which DFT holds as they are. r²SCAN+rVV10 in our DFT code (PAW, 480 eV, dipole correction) relaxed up to 6 Å on each side of the interface, and the same atoms of each slab alone, for up to three pairs of endings. The values are those of the pair with the highest work of separation less the cost of its two cuts, which is the potential's less what the bare slabs gain in DFT. Band edges are those of the unstrained bulk crystals in HSE06, plus any spin–orbit shift from r²SCAN in VASP, lined up by the atoms' potentials in each slab's middle, and followed to the interface along any field there.", "check_against_measurements": {"summary": "The valence offsets were compared with published measurements on 103 pairs, whatever face was measured, and the conduction offsets on 40, many of them derived from measured gaps. They were 0.91 and 0.93 eV off (root mean square). Half of the valence offsets were within 0.38 eV, but 19 missed by over 1 eV, and the worst by 3.9 eV. Sorted afterwards, those with a face that is said to be made neutral by a partly filled plane, or with a warning of a field, did no better than predicting no change, and those with a gap of over 6 eV were about 1.2 eV off. The work and the dipole are unchecked. About a fifth of the library was added after this comparison: most of its magnets, ordered alloys and semimetals, every crystal of over 24 atoms, and those with Pr, Nd or a noble gas.", "properties": {"valence offset": {"bar": "missed, with a mean error in a change of 0.92 eV, against a bar of 0.35 and 1.76 for predicting no change", "least_change_taken_as_resolved": "0.95 eV"}, "conduction offset": {"bar": "missed, with a mean error in a change of 0.70 eV, against a bar of 0.35 and 1.42 for predicting no change", "least_change_taken_as_resolved": "0.95 eV"}}}, "known_limit": "Our DFT code often warns that a k-mesh, which is shifted off Γ, lacks the crystal's symmetry. For 107 bulk crystals with that warning, the HSE06 gaps were within 0.1 eV of VASP's. Its effect on the slabs is untested.", "warnings": ["Nothing tests how far the two crystals would react in time, or whether this interface could be grown. Other faces, endings or oxygen contents can give very different values."], "caution": "Some of these results are doubtful; see the notes after them.", "substrate": {"formula": "GaP", "space_group": "F-43m", "lattice_lengths_A": [5.434, 5.434, 5.434], "face": "(100)", "cells_in_the_ending": 2, "outer_planes_before_relaxing": "Ga, P₂ at 1.4 Å, Ga₂ at 2.7 Å", "on_the_relaxed_bare_face": "each element's outermost atom lies at a depth of 0.0 Å for Ga and 0.2 Å for P", "hse06_gap_eV": 2.21, "r2scan_rvv10_gap_without_spin_orbit_coupling_eV": 1.79, "spin_orbit_coupling_included": true, "bare_ionisation_energy_eV": 5.3, "bare_electron_affinity_eV": 3.08}, "film": {"formula": "Sr2Sn", "space_group": "Pnma", "lattice_lengths_A": [8.388, 5.35, 10.078], "face": "(001)", "cells_in_the_ending": 1, "outer_planes_before_relaxing": "Sr, Sn at 0.7 Å, Sr at 1.1 Å, Sr at 2.6 Å", "on_the_relaxed_bare_face": "each element's outermost atom lies at a depth of 0.0 Å for Sr and 0.8 Å for Sn", "note": "The lattice lengths are the unstrained crystal's, and the bare levels the strained film's.", "hse06_gap_eV": 0.53, "r2scan_rvv10_gap_without_spin_orbit_coupling_eV": 0.47, "spin_orbit_coupling_included": true, "bare_ionisation_energy_eV": 2.66, "bare_electron_affinity_eV": 2.13}, "fit": "2 cells of Sr₂Sn(001) on 6 of GaP(100), with [010] along [001], in 88.6 Å² and 144 atoms; the film is strained by +1.6% and −2.8% in the plane and +0.5% along its normal", "values": {"valence_offset_eV": 1.02, "conduction_offset_eV": -0.67, "work_of_separation_J_per_m2": 1.24, "shortest_distance_across_A": 2.57, "interface_dipole_eV": -1.62, "alignment": "straddling (type I), with the lower conduction edge in Sr₂Sn and the higher valence edge in Sr₂Sn"}, "standard_errors": {}, "definitions": {"valence_offset_eV": "The film's valence edge less the substrate's.", "conduction_offset_eV": "The film's conduction edge less the substrate's.", "work_of_separation_J_per_m2": "The energy to part the interface into two relaxed slabs, with the film still strained.", "shortest_distance_across_A": "The shortest distance between an atom of the substrate and one of the film.", "interface_dipole_eV": "How far joining raises the film's levels against the substrate's, from where a common vacuum level puts them."}, "search": ["the learned potential PET-MAD, with D3's dispersion, relaxed 32 placings of 2 pairs of endings, and has a work of separation of 1.28 J/m² for this one", "GaP(100) is made neutral by a partly filled outer plane, and ends, before relaxing and in 2 cells of its face, in Ga, P₂ at 1.4 Å, Ga₂ at 2.7 Å", "Sr₂Sn ends, before relaxing and in one cell of its face, in Sr, Sn at 0.7 Å, Sr at 1.1 Å, Sr at 2.6 Å"], "other_endings": ["in the same DFT with GaP ending in P, Ga₂ at 1.4 Å, P₂ at 2.7 Å, which ranks 0.17 J/m² behind: valence offset +1.09 eV, conduction offset −0.59 eV, dipole −2.41 eV and work of separation 1.43 J/m², with a bare ionisation energy of 6.17 eV for GaP and Sn–P nearest across (its joined cell's furthest atom, of Ga, moved 0.82 Å; less sure, for states deep in a bare slab's gap and a rearranged bare slab)"], "bonding": "shortest distance across 2.57 Å (Sn–Ga, the film's atom first); contacts within 1.17 times their covalent radii and 0.7 Å of both atoms' shortest: Sn–Ga 2.3 per nm² at 2.57–2.59 Å, Sr–P 7.9 per nm² at 2.95–3.49 Å, Sr–Ga 3.4 per nm² at 3.16–3.41 Å", "structure": {"cell_A": [[3.843, 3.843, 0.0], [-11.528, 11.528, 0.0], [0.0, 0.0, 56.0]], "symbols": "Ga P P Ga Ga P P Ga Ga P P Ga Ga P P Ga Ga P P Ga Ga P P Ga Ga P P Ga Ga P P Ga Ga P P Ga Ga P P Ga Ga P P Ga Ga P P Ga Ga P P Ga Ga P P Ga Ga P P Ga Ga P P Ga Ga P P Ga Ga P P Ga Ga P P Ga Ga P P Ga Ga P P Ga Sr Sn Sr Sr Sn Sr Sr Sn Sr Sr Sn Sr Sr Sn Sr Sr Sn Sr Sr Sn Sr Sr Sn Sr Sr Sn Sr Sr Sn Sr Sr Sn Sr Sr Sn Sr Sr Sn Sr Sr Sn Sr Sr Sn Sr Sr Sn Sr Sr Sn Sr Sr Sn Sr Sr Sn Sr Sr Sn Sr", "substrate_atoms": 84, "positions_from_the_learned_potential_A": [[-1.92, 5.77, 6.71], [-1.92, 3.59, 6.84], [1.92, 4.1, 6.84], [-3.84, 3.84, 8.28], [0.0, 3.84, 8.28], [-0.0, 5.76, 9.67], [0.01, 1.92, 9.67], [-9.6, 13.45, 11.02], [-1.92, 1.92, 11.02], [-1.92, 3.84, 12.38], [1.92, 3.84, 12.38], [-0.0, 0.0, 13.73], [0.0, 3.84, 13.73], [0.0, 5.76, 15.09], [0.0, 1.92, 15.09], [-1.92, 5.76, 16.45], [-1.92, 1.92, 16.45], [-1.92, 3.84, 17.81], [1.92, 3.84, 17.81], [-0.01, 0.04, 19.16], [-0.01, 3.89, 19.17], [-0.03, 5.78, 20.56], [-0.04, 1.97, 20.5], [1.83, 1.98, 21.89], [1.89, 5.77, 21.89], [-1.89, 3.85, 23.37], [2.27, 3.87, 23.23], [0.25, 3.35, 24.18], [-5.76, 9.61, 6.71], [-5.76, 7.43, 6.84], [-1.92, 7.94, 6.84], [-7.68, 7.68, 8.28], [-3.84, 7.68, 8.28], [-3.84, 9.61, 9.67], [-3.84, 5.76, 9.67], [-1.92, 5.76, 11.02], [-5.76, 5.76, 11.02], [-5.76, 7.69, 12.38], [-1.92, 7.69, 12.38], [-3.84, 3.84, 13.73], [-3.84, 7.69, 13.73], [-3.84, 9.61, 15.09], [-3.84, 5.76, 15.09], [-5.76, 9.61, 16.45], [-5.76, 5.76, 16.45], [-5.76, 7.69, 17.81], [-1.92, 7.69, 17.81], [-3.84, 3.85, 19.19], [-3.83, 7.62, 19.17], [-3.76, 9.55, 20.49], [-3.82, 5.74, 20.59], [-1.9, 5.81, 22.0], [-1.88, 9.53, 21.97], [-6.03, 7.68, 23.18], [-1.86, 7.66, 23.5], [-4.05, 7.9, 24.32], [1.92, 1.92, 6.71], [-9.6, 11.28, 6.84], [-5.76, 11.78, 6.84], [-11.52, 11.53, 8.28], [-7.68, 11.53, 8.28], [-7.69, 13.45, 9.67], [-7.68, 9.6, 9.67], [-5.76, 9.61, 11.02], [-9.61, 9.61, 11.02], [-9.61, 11.53, 12.38], [-5.76, 11.53, 12.38], [-7.69, 7.69, 13.73], [-7.69, 11.53, 13.73], [-7.69, 13.45, 15.09], [-7.69, 9.61, 15.09], [-9.61, 13.45, 16.45], [-5.76, 13.45, 16.45], [-9.61, 11.53, 17.81], [-5.76, 11.53, 17.81], [-3.83, 11.49, 19.16], [-7.69, 11.53, 19.1], [-7.76, 13.42, 20.48], [-7.68, 9.66, 20.51], [-5.64, 9.49, 21.8], [-5.85, 13.43, 21.81], [-9.89, 11.49, 23.32], [-5.61, 11.5, 23.2], [-7.76, 11.34, 22.71], [-6.32, 10.02, 49.29], [-5.61, 13.14, 48.5], [-2.19, 9.72, 48.5], [-8.19, 11.88, 46.82], [-4.76, 8.46, 46.61], [-4.32, 11.86, 45.71], [-1.47, 9.0, 44.41], [-7.62, 11.31, 43.6], [-5.23, 8.93, 43.3], [-5.16, 12.7, 41.79], [-2.78, 10.31, 41.49], [-8.93, 12.62, 40.68], [-6.04, 9.73, 39.34], [-5.66, 13.2, 38.54], [-2.28, 9.81, 38.24], [-8.11, 11.81, 36.73], [-4.73, 8.42, 36.42], [-4.35, 11.88, 35.62], [-1.47, 9.0, 34.28], [-7.62, 11.31, 33.47], [-5.23, 8.93, 33.17], [-5.16, 12.7, 31.67], [-2.78, 10.31, 31.36], [-8.93, 12.62, 30.56], [-6.12, 9.87, 29.17], [-5.66, 13.27, 28.31], [-2.0, 9.62, 28.21], [-8.31, 12.06, 26.06], [-4.61, 8.41, 26.79], [-7.78, 7.79, 25.69], [-0.56, 4.25, 49.29], [0.15, 7.38, 48.5], [3.58, 3.96, 48.5], [-2.43, 6.11, 46.82], [1.0, 2.7, 46.61], [1.44, 6.09, 45.71], [-7.24, 14.77, 44.41], [-1.85, 5.54, 43.6], [0.53, 3.16, 43.3], [0.6, 6.93, 41.79], [2.98, 4.55, 41.49], [-3.16, 6.85, 40.68], [-0.28, 3.97, 39.34], [0.11, 7.43, 38.54], [3.48, 4.05, 38.24], [-2.35, 6.04, 36.73], [1.03, 2.66, 36.42], [1.41, 6.12, 35.62], [-7.24, 14.77, 34.28], [-1.85, 5.54, 33.47], [0.53, 3.16, 33.17], [0.6, 6.93, 31.67], [2.98, 4.55, 31.36], [-3.16, 6.85, 30.56], [-0.41, 4.03, 29.36], [0.18, 7.27, 28.41], [3.43, 3.98, 28.17], [-2.24, 5.87, 26.16], [0.72, 2.75, 26.66], [1.55, 5.86, 25.61]], "relaxed_positions_A": [[-1.92, 5.77, 6.71], [-1.92, 3.59, 6.84], [1.92, 4.1, 6.84], [-3.84, 3.84, 8.28], [0.0, 3.84, 8.28], [-0.0, 5.76, 9.67], [0.01, 1.92, 9.67], [-9.6, 13.45, 11.02], [-1.92, 1.92, 11.02], [-1.92, 3.84, 12.38], [1.92, 3.84, 12.38], [0.0, 0.0, 13.73], [0.0, 3.84, 13.73], [0.0, 5.76, 15.09], [0.0, 1.92, 15.09], [-1.92, 5.76, 16.45], [-1.92, 1.92, 16.45], [-1.92, 3.84, 17.81], [1.92, 3.84, 17.81], [-0.01, 0.04, 19.17], [-0.0, 3.89, 19.17], [-0.03, 5.79, 20.56], [-0.03, 1.97, 20.51], [1.86, 2.01, 21.9], [1.89, 5.79, 21.9], [-1.93, 3.85, 23.37], [2.23, 3.9, 23.25], [0.21, 3.38, 24.21], [-5.76, 9.61, 6.71], [-5.76, 7.43, 6.84], [-1.92, 7.94, 6.84], [-7.68, 7.68, 8.28], [-3.84, 7.68, 8.28], [-3.84, 9.61, 9.67], [-3.84, 5.76, 9.67], [-1.92, 5.76, 11.02], [-5.76, 5.76, 11.02], [-5.76, 7.69, 12.38], [-1.92, 7.69, 12.38], [-3.84, 3.84, 13.73], [-3.84, 7.69, 13.73], [-3.84, 9.61, 15.09], [-3.84, 5.76, 15.09], [-5.76, 9.61, 16.45], [-5.76, 5.76, 16.45], [-5.76, 7.69, 17.81], [-1.92, 7.69, 17.81], [-3.84, 3.85, 19.19], [-3.84, 7.63, 19.18], [-3.78, 9.56, 20.51], [-3.84, 5.73, 20.6], [-1.91, 5.81, 22.0], [-1.91, 9.54, 22.0], [-6.02, 7.7, 23.21], [-1.86, 7.65, 23.5], [-4.03, 7.91, 24.35], [1.92, 1.92, 6.71], [-9.6, 11.28, 6.84], [-5.76, 11.78, 6.84], [-11.52, 11.53, 8.28], [-7.68, 11.53, 8.28], [-7.69, 13.45, 9.67], [-7.68, 9.6, 9.67], [-5.76, 9.61, 11.02], [-9.61, 9.61, 11.02], [-9.61, 11.53, 12.38], [-5.76, 11.53, 12.38], [-7.69, 7.69, 13.73], [-7.69, 11.53, 13.73], [-7.69, 13.45, 15.09], [-7.69, 9.61, 15.09], [-9.61, 13.45, 16.45], [-5.76, 13.45, 16.45], [-9.61, 11.53, 17.81], [-5.76, 11.53, 17.81], [-3.84, 11.48, 19.16], [-7.69, 11.54, 19.13], [-7.72, 13.45, 20.51], [-7.68, 9.63, 20.48], [-5.7, 9.51, 21.8], [-5.77, 13.48, 21.83], [-9.89, 11.53, 23.36], [-5.57, 11.52, 23.19], [-7.74, 11.49, 22.97], [-6.3, 9.98, 49.36], [-5.59, 13.11, 48.57], [-2.17, 9.68, 48.57], [-8.17, 11.84, 46.89], [-4.74, 8.42, 46.68], [-4.3, 11.82, 45.78], [-1.45, 8.96, 44.48], [-7.6, 11.27, 43.67], [-5.21, 8.89, 43.37], [-5.14, 12.66, 41.86], [-2.76, 10.28, 41.56], [-8.91, 12.58, 40.75], [-6.02, 9.7, 39.41], [-5.64, 13.16, 38.61], [-2.26, 9.78, 38.3], [-8.09, 11.77, 36.79], [-4.71, 8.38, 36.49], [-4.33, 11.84, 35.69], [-1.45, 8.96, 34.35], [-7.6, 11.27, 33.54], [-5.21, 8.89, 33.24], [-5.14, 12.66, 31.73], [-2.76, 10.28, 31.43], [-8.91, 12.58, 30.62], [-6.1, 9.81, 29.25], [-5.68, 13.24, 28.36], [-1.97, 9.58, 28.3], [-8.32, 12.0, 26.29], [-4.59, 8.37, 26.82], [-7.78, 7.76, 25.74], [-0.54, 4.22, 49.36], [0.17, 7.34, 48.57], [3.6, 3.92, 48.57], [-2.4, 6.08, 46.89], [1.02, 2.66, 46.68], [1.46, 6.06, 45.78], [-7.22, 14.73, 44.48], [-1.83, 5.5, 43.67], [0.55, 3.12, 43.37], [0.62, 6.89, 41.86], [3.0, 4.51, 41.56], [-3.14, 6.81, 40.75], [-0.26, 3.93, 39.41], [0.13, 7.39, 38.61], [3.5, 4.01, 38.3], [-2.33, 6.0, 36.79], [1.05, 2.62, 36.49], [1.43, 6.08, 35.69], [-7.22, 14.73, 34.35], [-1.83, 5.5, 33.54], [0.55, 3.12, 33.24], [0.62, 6.89, 31.73], [3.0, 4.51, 31.43], [-3.14, 6.81, 30.62], [-0.42, 4.0, 29.43], [0.2, 7.22, 28.45], [3.4, 4.0, 28.27], [-2.21, 5.85, 26.22], [0.74, 2.74, 26.67], [1.59, 5.86, 25.65]], "largest_force_eV_per_A": 0.023}, "notes_on_the_results": {"warnings": ["GaP's bare levels, and so the dipole, are those of its partly filled plane, and may be far from a real surface's. So may the line-up, where the crystals hardly bond.", "The joined cell has rearranged, moving an atom of Ga in GaP by 1.6 Å, and another search could end elsewhere."]}, "run_times": ["structure search with the learned potential PET-MAD and D3 (144 atoms): 302 s on 16 vCPUs (Intel Xeon).", "r²SCAN+rVV10 potentials and edges of a bulk crystal in our DFT code, 2 runs (2 to 12 atoms): 3 to 5 s each on 16 vCPUs (AMD EPYC).", "HSE06 band edges of a bulk crystal in our DFT code, 2 runs (2 to 12 atoms): 8 to 15 s each on 16 vCPUs (Intel Xeon).", "r²SCAN+rVV10 relaxation of a slab in our DFT code, 5 runs (60 to 144 atoms): 81 to 1,132 s each on 16 vCPUs (AMD EPYC, Intel Xeon).", "r²SCAN+rVV10 single point of a slab in our DFT code, 5 runs (60 to 144 atoms): 37 to 241 s each on 16 vCPUs (AMD EPYC)."]}